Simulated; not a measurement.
{"series": "OH replaced by X (6.6 per nm², or 2 for each (1×1) cell of the unreconstructed face (a tetragonal cell, with twice the cubic one's area)), on a rearranged form of hydroxylated tetragonal SrTiO₃(001), SrO-ended, with OH that bridge two Sr and lattice OH", "what_changes": "the halogen X", "about": "These values are gathered from the members' own records, and the series may have further members that aren't given here. A pair of members is compared in the methods that have both. The methods disagree on it if two put it in opposite orders, each by more than any stated margin, and it's otherwise too close to tell if one is within that margin. Signs are counted likewise. A percentage is null where the mean size is within the margin. Agreement between methods doesn't show that they're right.", "quantities": [{"quantity": "the mean energy of OH(surface) + HX(g) → X(surface) + H₂O(g), in eV", "methods_and_checks": ["r²SCAN+rVV10, on the lowest structures that a search on learned potentials and DFT's relaxations found. A mean or a change counts from the starting surface. RPBE, rev-vdW-DF2 and HSE06 are single points on the r²SCAN+rVV10 structures and lattice, and of those only rev-vdW-DF2 has dispersion. The cell keeps the untreated lattice, so a modified layer can be strained. Energies have no zero-point, thermal or spin–orbit terms, and none is a barrier. These values haven't been checked against measurements. The starting surface is a rearranged form, which a search with nothing added found below the surface as it was first made."], "members": [{"member": "F", "note": "The added atoms lie on the surface, and break none of its back bonds.", "r²SCAN+rVV10": -0.62, "RPBE": -0.74, "rev-vdW-DF2": -0.59, "HSE06": -0.65}, {"member": "Cl", "note": "Back bonds broken in the cell, besides those of the atoms that were exchanged: 7. Added atoms that lie beneath a neighbour: 1. Atoms other than H, N, O, S and halogens that lie over 1.2 Å from the starting places that they best match: 2 Sr (up to 2.6 Å; 1 lifted by over 1.5 Å, and at most 2.2). New bonds among the surface's own atoms: 1 Sr–O. These changes count from the rearranged start. Of the back bonds of the surface as it was first made it breaks fewer (5), so some may only undo that rearrangement. New bonds to the starting surface's terminal groups aren't counted, though those can take part.", "r²SCAN+rVV10": -0.7, "RPBE": -0.78, "rev-vdW-DF2": -0.66, "HSE06": -0.74}, {"member": "Br", "note": "Back bonds broken in the cell, besides those of the atoms that were exchanged: 8. Added atoms that lie beneath a neighbour: 1. Atoms other than H, N, O, S and halogens that lie over 1.2 Å from the starting places that they best match: 2 Sr (up to 2.7 Å; 1 lifted by over 1.5 Å, and at most 2.3). New bonds among the surface's own atoms: 2 Sr–O. These changes count from the rearranged start. Of the back bonds of the surface as it was first made it breaks fewer (5), so some may only undo that rearrangement. New bonds to the starting surface's terminal groups aren't counted, though those can take part.", "r²SCAN+rVV10": -0.72, "RPBE": -0.73, "rev-vdW-DF2": -0.65, "HSE06": -0.74}], "agreement": {"margin": 0.03, "all methods": {"on_each_member's_sign": {"agree": 3, "disagree": 0}, "on_each_pair's_order": {"agree": 1, "disagree": 0, "too_close_to_tell": 2}}, "RPBE against r²SCAN+rVV10": {"on_each_member's_sign": {"agree": 3, "disagree": 0}, "on_each_pair's_order": {"agree": 1, "disagree": 0, "too_close_to_tell": 2}, "mean_difference": -0.07, "mean_absolute_difference_as_percent_of_the_mean_size": 10.3, "mean_absolute_difference_in_changes_between_members_as_percent_of_their_mean_size": 110.0}, "rev-vdW-DF2 against r²SCAN+rVV10": {"on_each_member's_sign": {"agree": 3, "disagree": 0}, "on_each_pair's_order": {"agree": 2, "disagree": 0, "too_close_to_tell": 1}, "mean_difference": 0.0467, "mean_absolute_difference_as_percent_of_the_mean_size": 6.9, "mean_absolute_difference_in_changes_between_members_as_percent_of_their_mean_size": 40.0}, "HSE06 against r²SCAN+rVV10": {"on_each_member's_sign": {"agree": 3, "disagree": 0}, "on_each_pair's_order": {"agree": 2, "disagree": 0, "too_close_to_tell": 1}, "mean_difference": -0.03, "mean_absolute_difference_as_percent_of_the_mean_size": 4.4, "mean_absolute_difference_in_changes_between_members_as_percent_of_their_mean_size": 20.0}}}, {"quantity": "the rise of the vacuum level over the slab's inside, in eV", "methods_and_checks": [{"for": ["F"], "about": "r²SCAN+rVV10, on the lowest structures that a search on learned potentials and DFT's relaxations found. A mean or a change counts from the starting surface. RPBE, rev-vdW-DF2 and HSE06 are single points on the r²SCAN+rVV10 structures and lattice, and of those only rev-vdW-DF2 has dispersion. The cell keeps the untreated lattice, so a modified layer can be strained. Energies have no zero-point, thermal or spin–orbit terms, and none is a barrier. These values haven't been checked against measurements. The starting surface is a rearranged form, which a search with nothing added found below the surface as it was first made."}, {"for": ["Cl", "Br"], "about": "r²SCAN+rVV10, on the lowest structures that a search on learned potentials and DFT's relaxations found. A mean or a change counts from the starting surface. RPBE, rev-vdW-DF2 and HSE06 are single points on the r²SCAN+rVV10 structures and lattice, and of those only rev-vdW-DF2 has dispersion. The cell keeps the untreated lattice, so a modified layer can be strained. Energies have no zero-point, thermal or spin–orbit terms, and none is a barrier. These values haven't been checked against measurements. The starting surface is a rearranged form, which a search with nothing added found below the surface as it was first made. A rebuilt layer's shift of levels depends on the structure that its search ended in, which all the methods share. In 76 such layers a second search moved it by a mean 22% (0.24 eV) in r²SCAN+rVV10, and by up to 2 eV, with a change of sign. It moved 78 plain overlayers' shifts by a mean 4%, and seven of those by 0.05 to 0.5 eV."}], "members": [{"member": "F", "r²SCAN+rVV10": 1.51, "RPBE": 1.44, "rev-vdW-DF2": 1.49, "HSE06": 1.55}, {"member": "Cl", "r²SCAN+rVV10": 2.55, "RPBE": 2.47, "rev-vdW-DF2": 2.46, "HSE06": 2.57}, {"member": "Br", "r²SCAN+rVV10": 2.91, "RPBE": 2.79, "rev-vdW-DF2": 2.77, "HSE06": 2.92}], "agreement": {"margin": 0.03, "all methods": {"on_each_member's_sign": {"agree": 3, "disagree": 0}, "on_each_pair's_order": {"agree": 3, "disagree": 0}}, "RPBE against r²SCAN+rVV10": {"on_each_member's_sign": {"agree": 3, "disagree": 0}, "on_each_pair's_order": {"agree": 3, "disagree": 0}, "mean_difference": -0.09, "mean_absolute_difference_as_percent_of_the_mean_size": 3.9, "mean_absolute_difference_in_changes_between_members_as_percent_of_their_mean_size": 3.6}, "rev-vdW-DF2 against r²SCAN+rVV10": {"on_each_member's_sign": {"agree": 3, "disagree": 0}, "on_each_pair's_order": {"agree": 3, "disagree": 0}, "mean_difference": -0.0833, "mean_absolute_difference_as_percent_of_the_mean_size": 3.6, "mean_absolute_difference_in_changes_between_members_as_percent_of_their_mean_size": 8.6}, "HSE06 against r²SCAN+rVV10": {"on_each_member's_sign": {"agree": 3, "disagree": 0}, "on_each_pair's_order": {"agree": 3, "disagree": 0}, "mean_difference": 0.0233, "mean_absolute_difference_as_percent_of_the_mean_size": 1.0, "mean_absolute_difference_in_changes_between_members_as_percent_of_their_mean_size": 2.1}}}, {"quantity": "the energy to take off SrX₂(g), in eV", "methods_and_checks": ["r²SCAN+rVV10. Each value is one local removal from the lowest structure that a search found, with ligands from within 5 Å. What stays behind was only relaxed, so a value is an upper bound, and can jump by several eV between members with the atom that was within reach and how well its hole heals. All the methods share those structures, so their agreement doesn't make such a jump a trend in etching. None has been checked against a measurement. RPBE, rev-vdW-DF2 and HSE06 are single points on the r²SCAN+rVV10 structures and lattice, and of those only rev-vdW-DF2 has dispersion. The cell keeps the untreated lattice, so a modified layer can be strained. Energies have no zero-point, thermal or spin–orbit terms, and none is a barrier."], "members": [{"member": "F", "note": "Bonds cut: 3 Sr–O and 4 Sr–F. It had 2 of its 2 ligands, but by the net change it left 1 of those behind, and took 1 from other atoms.", "r²SCAN+rVV10": 4.39, "RPBE": 2.79, "rev-vdW-DF2": 3.92, "HSE06": 3.59}, {"member": "Cl", "note": "Bonds cut: 2 Sr–O and 4 Sr–Cl. It had 2 of its 2 ligands already.", "r²SCAN+rVV10": 3.81, "RPBE": 2.47, "rev-vdW-DF2": 3.57, "HSE06": 3.07}, {"member": "Br", "note": "Bonds cut: 1 Sr–O and 4 Sr–Br. It had 2 of its 2 ligands already.", "r²SCAN+rVV10": 3.33, "RPBE": 1.69, "rev-vdW-DF2": 3.06, "HSE06": 2.46}], "agreement": {"margin": 0.03, "all methods": {"on_each_member's_sign": {"agree": 3, "disagree": 0}, "on_each_pair's_order": {"agree": 3, "disagree": 0}}, "RPBE against r²SCAN+rVV10": {"on_each_member's_sign": {"agree": 3, "disagree": 0}, "on_each_pair's_order": {"agree": 3, "disagree": 0}, "mean_difference": -1.53, "mean_absolute_difference_as_percent_of_the_mean_size": 39.7, "mean_absolute_difference_in_changes_between_members_as_percent_of_their_mean_size": 28.3}, "rev-vdW-DF2 against r²SCAN+rVV10": {"on_each_member's_sign": {"agree": 3, "disagree": 0}, "on_each_pair's_order": {"agree": 3, "disagree": 0}, "mean_difference": -0.327, "mean_absolute_difference_as_percent_of_the_mean_size": 8.5, "mean_absolute_difference_in_changes_between_members_as_percent_of_their_mean_size": 21.7}, "HSE06 against r²SCAN+rVV10": {"on_each_member's_sign": {"agree": 3, "disagree": 0}, "on_each_pair's_order": {"agree": 3, "disagree": 0}, "mean_difference": -0.803, "mean_absolute_difference_as_percent_of_the_mean_size": 20.9, "mean_absolute_difference_in_changes_between_members_as_percent_of_their_mean_size": 12.3}}}, {"quantity": "the energy to take off TiX₄(g), in eV", "methods_and_checks": ["r²SCAN+rVV10. Each value is one local removal from the lowest structure that a search found, with ligands from within 5 Å. What stays behind was only relaxed, so a value is an upper bound, and can jump by several eV between members with the atom that was within reach and how well its hole heals. All the methods share those structures, so their agreement doesn't make such a jump a trend in etching. None has been checked against a measurement. RPBE, rev-vdW-DF2 and HSE06 are single points on the r²SCAN+rVV10 structures and lattice, and of those only rev-vdW-DF2 has dispersion. The cell keeps the untreated lattice, so a modified layer can be strained. Energies have no zero-point, thermal or spin–orbit terms, and none is a barrier."], "members": [{"member": "F", "note": "Bonds cut: 8 Sr–F and 5 Ti–O. It had 1 of its 4 ligands, and took 3 from other atoms.", "r²SCAN+rVV10": 8.74, "RPBE": 6.5, "rev-vdW-DF2": 7.95, "HSE06": 7.68}, {"member": "Cl", "note": "Bonds cut: 6 Ti–O, 11 Sr–Cl and 1 Ti–Cl. It had none of its 4 ligands, and took 4 from other atoms.", "r²SCAN+rVV10": 8.51, "RPBE": 5.92, "rev-vdW-DF2": 7.71, "HSE06": 7.44}], "agreement": {"margin": 0.03, "all methods": {"on_each_member's_sign": {"agree": 2, "disagree": 0}, "on_each_pair's_order": {"agree": 1, "disagree": 0}}, "RPBE against r²SCAN+rVV10": {"on_each_member's_sign": {"agree": 2, "disagree": 0}, "on_each_pair's_order": {"agree": 1, "disagree": 0}, "mean_difference": -2.42, "mean_absolute_difference_as_percent_of_the_mean_size": 28.0, "mean_absolute_difference_in_changes_between_members_as_percent_of_their_mean_size": 152.2}, "rev-vdW-DF2 against r²SCAN+rVV10": {"on_each_member's_sign": {"agree": 2, "disagree": 0}, "on_each_pair's_order": {"agree": 1, "disagree": 0}, "mean_difference": -0.795, "mean_absolute_difference_as_percent_of_the_mean_size": 9.2, "mean_absolute_difference_in_changes_between_members_as_percent_of_their_mean_size": 4.3}, "HSE06 against r²SCAN+rVV10": {"on_each_member's_sign": {"agree": 2, "disagree": 0}, "on_each_pair's_order": {"agree": 1, "disagree": 0}, "mean_difference": -1.06, "mean_absolute_difference_as_percent_of_the_mean_size": 12.3, "mean_absolute_difference_in_changes_between_members_as_percent_of_their_mean_size": 4.3}}}]}